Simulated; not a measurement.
{"formula": "TaRuS4", "space_group": "Pmn2_1", "property": "orbital make-up of the electronic states", "method": {"name": "r²SCAN+rVV10, with Löwdin's projections of the states", "program": "our DFT code", "known_error": "In our tests on 61 crystals, our DFT code and VASP agreed within 0.05 eV on a centre and 1 point on a share nine times in ten, but another choice of orbitals often changes a share by 10 to 60% of itself, and typically moves a centre by 0.1 eV, or by 0.3 for an early metal's d and 0.7 for a metal's p."}, "notes": ["Our DFT code projects the states on free atoms' orbitals, made orthogonal by Löwdin's method, and our own script averages over energy, so counts and shares are approximate.", "A shell's centre is the mean energy of the middle 80% of its filled states, over all its element's atoms, and its marks are the means around their 10% and 90% points. Its count includes its share of the bonds, so a formally empty shell has one too.", "Energies are from the Fermi level, and states are counted down to −12 eV, or −17 for Ta 5d and S 3p. A shell may have gaps between its marks, so its centre is a mean and needn't be a level. Weight in a distant band can pull a mark far out, and the centre too.", "Densities of states are of both spins, and are converged to about 5%, except beside narrow peaks and in dips. Those at the Fermi level are averaged over about 0.1 eV, so beside a steep edge they take in its tail.", "The rest of the states lies in shells that aren't named, such as most elements' outer s, or in no orbital, as between the atoms. Most metals' empty p shells aren't projected on, so their neighbours' counts and shares take in part of that weight.", "These states are calculated without spin–orbit coupling, which would split Ta 5d.", "The remaining notes are on the crystal's structure and ground state.", "The magnetic orders were compared without spin–orbit coupling, which is strong on Ru, and can change which is lowest.", "r²SCAN+rVV10 can give a metal moments that are too large, or that the real one lacks, and can choose the wrong order."], "caution": "The crystal's structure or ground state is in some doubt; see the notes after the results.", "values": {"filled_shells": {"Ru 4d": {"electrons_per_atom": 6.7, "centre_eV": -2.96, "lower_mark_eV": -5.5, "upper_mark_eV": -0.8}, "Ta 5d": {"electrons_per_atom": 3.7, "centre_eV": null, "lower_mark_eV": null, "upper_mark_eV": -1.0}, "S 3p": {"electrons_per_atom": 4.4, "centre_eV": -3.29, "lower_mark_eV": -5.6, "upper_mark_eV": -0.9}}, "states_at_the_fermi_level_per_eV_per_atom": 0.18, "mean_states_per_eV_per_atom_in_ranges_from_the_fermi_level": {"−1.5 to 0 eV": 0.71, "−0.3 to 0 eV": 0.29, "0 to 0.3 eV": 0.18, "0 to 1.5 eV": 0.19}, "shares_at_the_fermi_level_percent": {"S 3p": 61, "Ru 4d": 26, "Ta 5d": 10, "the rest": 3}, "states_at_the_fermi_level_per_eV_per_atom_of_its_element": {"Ru 4d": 0.28, "Ta 5d": 0.1, "S 3p": 0.16}}, "structure": {"cell": {"a": 3.359, "b": 11.455, "c": 11.801}, "sites": [["Ru", "2a", 0, 0.0408, 0], ["Ru", "2a", 0, 0.2394, 0.4883], ["Ta", "2a", 0, 0.5533, 0.9942], ["Ta", "2a", 0, 0.7519, 0.4947], ["S", "2a", 0, 0.0562, 0.3901], ["S", "2a", 0, 0.1913, 0.8578], ["S", "2a", 0, 0.356, 0.1079], ["S", "2a", 0, 0.3894, 0.6309], ["S", "2a", 0, 0.5544, 0.3822], ["S", "2a", 0, 0.7006, 0.8554], ["S", "2a", 0, 0.858, 0.0983], ["S", "2a", 0, 0.8997, 0.6334]], "relaxed_in": "r²SCAN+rVV10", "starting_structure": "a guess, made by putting other elements into another crystal's structure, and relaxing or resizing it with learned potentials"}, "ground_state": {"method": "r²SCAN+rVV10", "program": "our DFT code", "energy_above_hull_meV_per_atom": 85, "magnetic_order": "antiferromagnetic", "kind_of_order_is_decided_in_this_method": false}, "notes_on_the_results": {"notes": ["Part of Ta 5d lies far down, among the s bands, which pull its lower mark down to −10.4 eV, and can pull its centre too, which comes out at −3.90 eV, so neither is given as a value.", "Within 1.5 eV of the Fermi level the density of states, per eV and atom and averaged over about 0.1 eV, is highest (1.17) at −1.25 eV. It stays above half of that from −1.53 to −0.68 eV, which reaches beyond those 1.5 eV. Within 1.5 eV of the Fermi level it is lowest (0.11) at +1.20 eV.", "The remaining notes are on the crystal's structure and ground state.", "The magnetic order is undecided, since the lowest states are too close to rank with confidence.", "The ground state's bands, in r²SCAN+rVV10, touch or overlap only slightly, and that functional can close a real gap."]}, "run_times": {"this_property": ["Our DFT code, r²SCAN+rVV10 single point with density of states (24 atoms, 99 k-points, 720-point k-mesh for the density of states, spin-polarised): 7.6 min on 16 vCPUs (AMD EPYC)."]}}